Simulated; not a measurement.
{"formula": "KAuP2", "space_group": "C2/c", "property": "band gap", "method": {"name": "HSE06, without phonons or spin–orbit coupling, but for the values that name the coupling", "program": "dft", "known_error": "In our tests on 27 semiconductors to which it gave under 1 eV, HSE06 missed the measured gap by 0.2 eV on average."}, "notes": ["HSE06's band edges were sought on its k-mesh, at points where the ground state's bands lie at or near their edges, and where its own levels pointed to a narrower gap. So a place that symmetry doesn't fix is usually taken from those bands, and is only rough.", "The change that spin–orbit coupling makes to the gap is from HSE06 made self-consistent with it.", "Coordinates of k are in the reciprocal axes of the conventional cell."], "values": {"band_gap_eV": 0.86, "gap_type": "indirect", "valence_top_at": "zone-boundary point k = (0.5, 0.5, 0)", "conduction_bottom_at": "near k = (0.04, 1, 0.15)", "least_direct_gap_eV": 1.55, "least_direct_gap_at": "zone-boundary point k = (0.5, 0.5, 0)", "band_gap_with_spin_orbit_eV": 0.9, "least_direct_gap_with_spin_orbit_eV": 1.58}, "structure": {"cell": {"a": 6.522, "b": 12.421, "c": 5.799, "beta": 124.48}, "sites": [["K", "4e", 0, 0.185, 0.25], ["Au", "4e", 0, 0.9277, 0.25], ["P", "8f", 0.0592, 0.4195, 0.9694]], "relaxed_in": "r²SCAN", "starting_structure": "a guess, made by putting other elements into another crystal's structure, and relaxing or resizing it with learned potentials"}, "ground_state": {"method": "r²SCAN", "program": "dft", "energy_above_hull_meV_per_atom": 12, "band_gap_eV": 0.48, "band_gap_with_spin_orbit_eV": 0.51, "magnetic_order": "none"}, "run_times": {"this_property": ["HSE06 single point with band energies, 2 runs (8 atoms): 13 s (3×3×3 k-mesh, bands at 2 k-points) and 20 s (90 k-points, bands at 6 k-points) on 16 vCPUs (Intel Xeon).", "HSE06+SOC single point with band energies (8 atoms, 3×3×3 k-mesh, bands at 2 k-points): 1.9 min on 16 vCPUs (Intel Xeon).", "Together these used 39 vCPU-minutes."]}}